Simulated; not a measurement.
{"title": "Ordered monolayers of R–OH (R = octadecyl) on bare RuO₂(110)", "method": "Plane-wave PAW DFT in VASP 6.6.1, at 0 K with no vibrations. rev-vdW-DF2 relaxed the structures, and r²SCAN+rVV10, optB88-vdW and BEEF-vdW are single points on those. The three vdW-DFs use VASP's recommended PAW datasets at 500 eV, and r²SCAN+rVV10 harder ones at 600 eV. The single points have real-space projectors, a dipole correction and on a metal a finer mesh of k-points than the relaxations. Smearing is Gaussian, of 0.15 eV on a metal and otherwise 0.03, and energies are extrapolated to none. At each density, rigid molecules with extended chains were packed from random starts, the learned potential PET-MAD-S with D3 relaxed and varied the best of those, and DFT relaxed the lowest few. The free molecule is the lowest of up to four conformers, with its chain extended. A second search on the potential began from the lowest arrangements of the heads and their protons that it had found with ethyl tails.", "known_errors": "This kind of calculation missed our marks against measured monolayers, each of which was compared at its measured density, or else at the one with the lowest energy per molecule. For 33 layers the change of work function was off by 0.5 to 0.6 eV (69 to 87%, by the functional), mostly too negative, which is about as poor as guessing one value. Only 8 of those were measured from a clean face, and there rev-vdW-DF2 was off by 0.4 eV (56%). The tilts of 22 were off by 23° (109%), mostly too large. The thicknesses of 13 were off by 18%, and the densities of 18 by 19%, both mostly too small. The energies are unchecked. A second, harder search of 55 random layers found a packing over 0.1 eV lower for 3 of them, by up to 0.3 eV (16%). It moved their changes of work function, which depend strongly on the packing, by about 0.14 eV (12%) on average, and by up to 1.6 eV. Finer k-points moved 16 layers' energies by at most 0.02 eV (0.3% on average). The layer is a perfect crystal with at most three molecules in its cell, on a flat face. So small a cell can space the heads unevenly, which overstates a layer's crowding. A real layer has disordered chains, domains and pinholes, and may rebuild the face, as thiolates do on Cu, Ag and Au by binding adatoms. The search started from the stated form of the head, with acidic protons free to move, so another form may be lower. No barrier to forming the layer, or to its falling apart, was calculated. The energies leave out the entropy that a gas loses on binding, and any solvent, so they don't by themselves say which density forms. ", "face": {"name": "bare RuO₂(110)", "made": "The slab was cut from the bulk crystal, with 3 trilayers. The lowest is held at the bulk's places. It keeps the lattice constants of r²SCAN+rVV10, and was relaxed again in each layer's own cell.", "caveat": "This slab's lowest state is magnetic in r²SCAN+rVV10, and more weakly so in RPBE, which wasn't checked against a measurement. The values here are with no spin."}, "molecule": {"formula": "C₁₈H₃₈O", "smiles": "OCCCCCCCCCCCCCCCCCC", "R": "octadecyl"}, "equation": "R–OH → RO* + H*", "notation": "* marks what is on the face, and a negative energy is downhill from the clean face and the gas. The H* is on one of the face's anions. A tilt is from the face's normal, and the thickness runs from the clean face's highest atom to each molecule's highest, both other than H, and is averaged over the cell's molecules. The change of work function is that of the vacuum level over the face, against that under the slab.", "layers": [{"molecules_per_nm²": 5.1, "area_per_molecule_Å²": 19.6, "molecules_in_the_cell": 2, "k_points": "7×7", "energy_of_the_equation_per_molecule_eV": {"rev-vdW-DF2": -2.85, "r²SCAN+rVV10": -2.94, "optB88-vdW": -3.53, "BEEF-vdW": -2.11}, "energy_per_area_in_rev-vdW-DF2_eV_per_nm²": -14.5, "change_of_work_function_eV": {"rev-vdW-DF2": -1.24, "r²SCAN+rVV10": -1.13, "optB88-vdW": -1.22, "BEEF-vdW": -1.13}, "work_function_of_the_clean_slab_eV": {"rev-vdW-DF2": 5.68, "r²SCAN+rVV10": 5.61, "optB88-vdW": 5.75, "BEEF-vdW": 5.78}, "tilt_of_each_tail_degrees": [25, 26], "thickness_Å": 21.4, "gauche_bonds_within_the_cell's_tails": 0, "each_molecule's_bonds_to_the_face_Å": ["O–Ru 2.20", "O–Ru 2.05"], "packings_relaxed_with_the_potential": 473, "DFT's_other_packings_above_it_eV_per_molecule": [0.24, 0.24, 0.31], "doubts": ["Some of these results are doubtful; see the notes after them."], "notes_on_the_results": {"doubts": ["Protons moved as it relaxed. In each cell the molecules have given 1 to the face, where by the equation they give 2. The values are of the relaxed structure.", "A run with spin in rev-vdW-DF2, on the relaxations' k-points, kept 1.2 μB a cell, which the values leave out."]}}, {"molecules_per_nm²": 3.4, "area_per_molecule_Å²": 29.4, "molecules_in_the_cell": 2, "k_points": "5×6", "energy_of_the_equation_per_molecule_eV": {"rev-vdW-DF2": -3.07, "r²SCAN+rVV10": -3.26, "optB88-vdW": -3.76, "BEEF-vdW": -2.26}, "energy_per_area_in_rev-vdW-DF2_eV_per_nm²": -10.4, "change_of_work_function_eV": {"rev-vdW-DF2": -0.71, "r²SCAN+rVV10": -0.6, "optB88-vdW": -0.68, "BEEF-vdW": -0.61}, "work_function_of_the_clean_slab_eV": {"rev-vdW-DF2": 5.68, "r²SCAN+rVV10": 5.62, "optB88-vdW": 5.76, "BEEF-vdW": 5.79}, "tilt_of_each_tail_degrees": [55, 55], "thickness_Å": 14.1, "gauche_bonds_within_the_cell's_tails": 0, "each_molecule's_bonds_to_the_face_Å": ["O–Ru 1.96", "O–Ru 1.99"], "packings_relaxed_with_the_potential": 476, "DFT's_other_packings_above_it_eV_per_molecule": [0.02, 0.05], "doubts": ["Some of these results are doubtful; see the notes after them."], "notes_on_the_results": {"doubts": ["A run with spin in rev-vdW-DF2, on the relaxations' k-points, kept 1.0 μB a cell, which the values leave out."]}}, {"molecules_per_nm²": 2.55, "area_per_molecule_Å²": 39.2, "molecules_in_the_cell": 1, "k_points": "7×7", "energy_of_the_equation_per_molecule_eV": {"rev-vdW-DF2": -3.33, "r²SCAN+rVV10": -3.55, "optB88-vdW": -4.01, "BEEF-vdW": -2.53}, "energy_per_area_in_rev-vdW-DF2_eV_per_nm²": -8.5, "change_of_work_function_eV": {"rev-vdW-DF2": -0.94, "r²SCAN+rVV10": -0.85, "optB88-vdW": -0.93, "BEEF-vdW": -0.84}, "work_function_of_the_clean_slab_eV": {"rev-vdW-DF2": 5.67, "r²SCAN+rVV10": 5.6, "optB88-vdW": 5.75, "BEEF-vdW": 5.78}, "tilt_of_each_tail_degrees": [63], "thickness_Å": 10.8, "gauche_bonds_within_the_cell's_tails": 1, "each_molecule's_bonds_to_the_face_Å": ["O–Ru 1.97"], "packings_relaxed_with_the_potential": 227, "DFT's_other_packings_above_it_eV_per_molecule": [0.05, 0.09], "doubts": ["Some of these results are doubtful; see the notes after them."], "notes_on_the_results": {"doubts": ["A run with spin in rev-vdW-DF2, on the relaxations' k-points, kept 1.2 μB a cell, which the values leave out."]}}], "between_the_densities": {"molecules_per_nm²_with_the_lowest_energy_per_molecule": {"rev-vdW-DF2": 2.55, "r²SCAN+rVV10": 2.55, "optB88-vdW": 2.55, "BEEF-vdW": 2.55}, "one_density_is_within_0.05_eV_of_the_lowest_in_every_method": true, "energy_of_each_added_molecule_eV": {"from 2.55 to 3.40 per nm²": {"rev-vdW-DF2": -2.3, "r²SCAN+rVV10": -2.4, "optB88-vdW": -3.0, "BEEF-vdW": -1.5}, "from 3.40 to 5.10 per nm²": {"rev-vdW-DF2": -2.4, "r²SCAN+rVV10": -2.3, "optB88-vdW": -3.1, "BEEF-vdW": -1.8}}, "note": "An added molecule's energy is a small difference between two layers, which magnifies their errors several times."}, "structure_of_one_layer": {"molecules_per_nm²": 5.1, "cell_Å": [[5.139, -3.485, 0.0], [3.544, 5.227, 0.0], [0.0, 0.0, 54.0]], "atoms_Å": ["O 2.57 -1.74 1.00 held", "Ru 4.34 0.87 2.23 held", "Ru 3.85 -2.61 2.23 held", "O 6.32 1.02 2.23 held", "O 4.94 -1.02 2.23 held", "O 2.57 -1.74 3.46 held", "O 4.35 0.88 4.15", "Ru 2.57 -1.74 5.39", "Ru 3.06 1.75 5.39", "O 4.54 -1.59 5.38", "O 4.14 3.35 5.40", "O 4.35 0.87 6.64", "O 5.16 -3.44 7.33", "Ru 4.34 0.89 8.59", "Ru 1.29 -0.86 8.56", "O 3.76 2.78 8.55", "O 2.39 0.73 8.59", "O 5.19 -3.41 9.65", "O 0.00 -0.00 1.00 held", "Ru 1.77 2.61 2.23 held", "Ru 1.28 -0.87 2.23 held", "O 3.75 2.76 2.23 held", "O 2.37 0.73 2.23 held", "O 0.00 -0.00 3.46 held", "O 6.92 -0.86 4.15", "Ru 5.14 -3.48 5.39", "Ru 5.63 0.00 5.39", "O 1.98 0.15 5.38", "O 6.72 1.60 5.39", "O 6.90 -0.87 6.65", "O 2.58 -1.74 7.31", "Ru 6.93 -0.87 8.59", "Ru 3.86 -2.60 8.59", "O 6.31 1.00 8.62", "O 4.95 -0.97 8.66", "O 2.49 -1.83 9.94", "O 2.07 2.49 10.77", "C 2.42 3.63 11.61", "C 2.71 3.27 13.07", "C 1.58 2.68 13.93", "C 2.05 2.32 15.34", "C 0.95 1.71 16.21", "C 1.43 1.36 17.62", "C 0.33 0.75 18.51", "C 0.82 0.41 19.92", "C -0.27 -0.18 20.82", "C 0.22 -0.50 22.23", "C -0.86 -1.08 23.14", "C -0.36 -1.40 24.55", "C -1.44 -1.97 25.47", "C -0.93 -2.28 26.88", "C -2.00 -2.83 27.82", "C -1.48 -3.10 29.23", "C -2.55 -3.59 30.20", "C -2.01 -3.85 31.60", "H 1.61 4.36 11.52", "H 3.33 4.10 11.20", "H 3.58 2.58 13.10", "H 3.06 4.21 13.54", "H 1.15 1.79 13.43", "H 0.76 3.42 14.01", "H 2.90 1.62 15.28", "H 2.44 3.23 15.83", "H 0.56 0.80 15.72", "H 0.10 2.41 16.27", "H 2.28 0.65 17.56", "H 1.82 2.27 18.11", "H -0.52 1.46 18.57", "H -0.06 -0.16 18.02", "H 1.22 1.33 20.39", "H 1.66 -0.30 19.85", "H -0.67 -1.10 20.35", "H -1.12 0.53 20.88", "H 1.06 -1.21 22.17", "H 0.62 0.42 22.69", "H -1.27 -2.01 22.68", "H -1.71 -0.37 23.20", "H 0.48 -2.11 24.49", "H 0.05 -0.47 25.00", "H -2.28 -1.26 25.54", "H -1.85 -2.90 25.02", "H -0.50 -1.36 27.31", "H -0.09 -3.00 26.81", "H -2.84 -2.11 27.87", "H -2.42 -3.76 27.39", "H -0.67 -3.85 29.18", "H -1.01 -2.18 29.63", "H -3.36 -2.83 30.24", "H -3.02 -4.51 29.79", "H -1.21 -4.60 31.58", "H -2.80 -4.22 32.28", "H -1.59 -2.93 32.04", "O 4.21 1.09 10.62", "C 4.27 -0.04 11.52", "C 3.00 -0.22 12.35", "C 3.02 -1.54 13.14", "C 2.54 -1.35 14.58", "C 2.41 -2.63 15.39", "C 1.98 -2.36 16.83", "C 1.80 -3.61 17.68", "C 1.38 -3.30 19.11", "C 1.19 -4.54 19.98", "C 0.78 -4.21 21.41", "C 0.59 -5.45 22.29", "C 0.19 -5.10 23.73", "C 0.01 -6.33 24.62", "C -0.39 -5.99 26.06", "C -0.56 -7.21 26.95", "C -0.93 -6.88 28.39", "C -1.08 -8.12 29.27", "C -1.40 -7.79 30.73", "H 5.10 0.14 12.21", "H 4.51 -0.96 10.96", "H 2.93 0.62 13.06", "H 2.11 -0.16 11.70", "H 4.05 -1.96 13.16", "H 2.40 -2.30 12.63", "H 3.24 -0.66 15.10", "H 1.56 -0.83 14.56", "H 3.38 -3.18 15.39", "H 1.68 -3.30 14.90", "H 2.73 -1.70 17.31", "H 1.03 -1.78 16.82", "H 1.04 -4.27 17.21", "H 2.74 -4.19 17.68", "H 0.44 -2.71 19.10", "H 2.14 -2.64 19.58", "H 2.12 -5.13 19.99", "H 0.42 -5.19 19.52", "H 1.54 -3.55 21.87", "H -0.16 -3.63 21.40", "H 1.53 -6.03 22.31", "H -0.18 -6.10 21.84", "H 0.95 -4.44 24.17", "H -0.75 -4.52 23.71", "H -0.76 -6.99 24.18", "H 0.95 -6.92 24.63", "H -1.33 -5.40 26.05", "H 0.38 -5.32 26.49", "H -1.34 -7.87 26.52", "H 0.38 -7.80 26.94", "H -0.15 -6.22 28.82", "H -1.86 -6.29 28.41", "H -1.88 -8.76 28.85", "H -0.15 -8.72 29.22", "H -0.58 -7.20 31.19", "H -1.52 -8.71 31.33", "H -2.32 -7.21 30.82", "H 1.98 -2.57 10.36", "H 2.91 1.86 10.78"]}, "run_times": ["rev-vdW-DF2 relaxation of a molecule in VASP, with the learned potential PET-MAD-S choosing the steps, 2 runs (57 atoms): 377 to 434 s each on 32 vCPUs (AMD EPYC).", "single points of a molecule in VASP, in rev-vdW-DF2, optB88-vdW, BEEF-vdW (57 atoms): 462 s on 32 vCPUs (AMD EPYC).", "single points of a molecule in VASP, in r²SCAN+rVV10 (57 atoms): 810 s on 32 vCPUs (AMD EPYC).", "search over packings with the learned potential PET-MAD-S and D3, 12 runs (54 to 168 atoms): 334 to 2,355 s each on 32 vCPUs (AMD EPYC, Intel Xeon).", "rev-vdW-DF2 relaxation in VASP, with the learned potential PET-MAD-S choosing the steps, 14 runs (54 to 168 atoms): 2,766 to 25,701 s each on 32 vCPUs (AMD EPYC, Intel Xeon).", "rev-vdW-DF2 relaxation in VASP, with the learned potential PET-MAD-S choosing the steps, 4 runs (36 atoms): 2,344 to 4,925 s each on 16 vCPUs (AMD EPYC).", "single points in VASP, in rev-vdW-DF2, optB88-vdW, BEEF-vdW, 7 runs (54 to 168 atoms): 4,095 to 11,102 s each on 32 vCPUs (AMD EPYC).", "single points in VASP, in r²SCAN+rVV10, 6 runs (36 to 168 atoms): 4,256 to 22,403 s each on 32 vCPUs (AMD EPYC).", "single points in VASP, in rev-vdW-DF2, with spin, 3 runs (93 to 168 atoms): 1,923 to 5,607 s each on 32 vCPUs (AMD EPYC, Intel Xeon).", "single points in VASP, in rev-vdW-DF2, optB88-vdW, BEEF-vdW, 2 runs (36 atoms): 5,122 to 5,223 s each on 16 vCPUs (AMD EPYC, Intel Xeon).", "search over packings with the learned potential PET-MAD-S and D3, 6 runs (45 to 93 atoms): 125 to 546 s each on 16 vCPUs (AMD EPYC, Intel Xeon)."]}